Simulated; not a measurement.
{"formula": "MoPd6Cu", "space_group": "P4/mmm", "property": "plasma frequency and Fermi velocity", "method": {"name": "r²SCAN", "program": "The DFT code and BoltzTraP2 26.3.1", "known_error": "In our tests on 28 metals, its plasma frequencies missed the measured ones by 13% in the median and were mostly too high, most of all in the magnets Fe and FeSn, at 1.7 and 2.6 times the measured."}, "notes": ["BoltzTraP2 interpolated the bands from 1080 irreducible k-points. The sums over the Fermi surface are at 300 K, without spin–orbit coupling. The plasma frequency is Drude's, unscreened. All electrons are taken to have one mean free path λ, which isn't calculated. Correlations that make electrons heavier are left out."], "values": {"plasma_frequency_eV": 3.3, "rms_fermi_velocity_1e5_m_per_s": 3.37, "resistivity_times_mean_free_path_1e-16_ohm_m2": 17.5, "lowest_plasma_frequency_eV": 3.02, "highest_plasma_frequency_eV": 3.43, "resistivity_times_mean_free_path_along_best_axis_1e-16_ohm_m2": 17.0, "resistivity_times_mean_free_path_along_worst_axis_1e-16_ohm_m2": 18.6}, "structure": {"cell": {"a": 5.504, "c": 3.83}, "sites": [["Mo", "1a", 0, 0, 0], ["Pd", "2f", 0, 0.5, 0], ["Pd", "4k", 0.2466, 0.2466, 0.5], ["Cu", "1c", 0.5, 0.5, 0]], "relaxed_in": "r²SCAN", "starting_structure": "a guess, made by putting other elements into another crystal's structure, and relaxing or resizing it with learned potentials"}, "ground_state": {"method": "r²SCAN", "program": "dft", "energy_above_hull_meV_per_atom": 2, "magnetic_order": "none"}, "notes_on_the_results": {"notes": ["The plasma frequency is 3.43 eV in the ab plane and 3.02 along c, with a root mean square of 3.30. On their own k-mesh, these sums have 0.53 states per eV and atom at the Fermi level.", "The resistivity times λ is 17.0 × 10⁻¹⁶ Ω m² in the ab plane and 18.6 along c, with a harmonic mean of 17.5."]}, "run_times": {"this_property": ["r²SCAN single point with band energies, 2 runs (8 atoms, 350 k-points): 13 s (bands at 74 k-points) and 21 s (bands at 180 k-points) on 4 vCPUs (AMD EPYC).", "r²SCAN single point with band energies, 6 runs (8 atoms, 350 k-points): from 8 s (bands at 420 k-points) to 31 s (bands at 540 k-points) on 16 vCPUs, summing to 88 s.", "BoltzTraP2, band interpolation and Boltzmann transport, 4 runs (8 atoms, 9 bands): from 4 s (74 irreducible k-points) to 15 s (1,080 irreducible k-points) on 4 vCPUs (AMD EPYC), summing to 31 s.", "Together these used 28 vCPU-minutes."]}}